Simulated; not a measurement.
{"formula": "In4SnS7", "space_group": "Pc", "property": "Bader charges", "method": {"name": "r²SCAN+rVV10, with Bader's analysis of the density", "program": "our DFT code", "known_error": "In our tests on over 100 crystals, our DFT code's and VASP's mean charges of an element differed by 0.01 e in the median, and by about 0.3 e at most, in perchlorates, where our DFT code's match a calculation with all the electrons."}, "notes": ["A Bader charge is not an oxidation state: in a salt it's usually smaller, and in an alloy it also counts how the atoms share the space.", "Our own script averages the atoms' charges, and gives any maximum of the density on a bond between two like atoms of a non-metal or metalloid to those atoms.", "The values leave out spin–orbit coupling.", "The remaining notes are on the crystal's structure and ground state.", "The gap in r²SCAN+rVV10 is typically 20 to 30% too narrow, by our tests."], "structure": {"cell": {"a": 7.735, "b": 6.812, "c": 13.217, "beta": 108.24}, "sites": [["In", "2a", 0, 0.071, 0], ["In", "2a", 0.2598, 0.415, 0.5164], ["In", "2a", 0.3919, 0.26, 0.2541], ["In", "2a", 0.5151, 0.0849, 0.0058], ["Sn", "2a", 0.8715, 0.3522, 0.2113], ["S", "2a", 0.1021, 0.0708, 0.2003], ["S", "2a", 0.2178, 0.2536, 0.9284], ["S", "2a", 0.3756, 0.3972, 0.7071], ["S", "2a", 0.506, 0.2631, 0.4535], ["S", "2a", 0.6303, 0.0727, 0.2047], ["S", "2a", 0.7421, 0.2934, 0.9684], ["S", "2a", 0.9619, 0.2643, 0.4304]], "relaxed_in": "r²SCAN+rVV10", "starting_structure": "a guess, made by putting other elements into another crystal's structure, and relaxing or resizing it with learned potentials"}, "values": {"mean_charges_e": {"In": 1.32, "Sn": 1.06, "S": -0.9}, "mean_basin_volumes_Å3": {"In": 18.7, "Sn": 31.5, "S": 31.4}}, "ground_state": {"method": "r²SCAN+rVV10", "program": "our DFT code", "energy_above_hull_meV_per_atom": 65, "magnetic_order": "none"}, "run_times": {"this_property": ["Our DFT code, r²SCAN+rVV10 single point with Bader charges (24 atoms, 60 k-points): 36 s on 16 vCPUs (AMD EPYC)."]}}